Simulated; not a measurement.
{"material": "I4/mmm Ba₂PbO₄(001) on Pmn2₁ Ag₃PS₄(100)", "family": "junctions of semiconductors and insulators", "design": {"substrate": "Ag3PS4", "film": "Ba2PbO4", "fit": 1}, "method": "One abrupt interface between two stoichiometric slabs in vacuum, at 0 K, with the film strained to the substrate. Indices are on the axes of each space group's standard setting. Each crystal was relaxed beforehand in r²SCAN+rVV10 in VASP. The learned potential PET-MAD ranked its faces and endings, and with D3 chose the arrangement, and but for magnetic metals and some other magnets set the film's thinning and inner displacements and each slab's far face, which DFT holds as they are. r²SCAN+rVV10 in our DFT code (PAW, 480 eV, dipole correction) relaxed up to 6 Å on each side of the interface, and the same atoms of each slab alone, for up to three pairs of endings. The values are those of the pair with the highest work of separation less the cost of its two cuts, which is the potential's less what the bare slabs gain in DFT. Band edges are those of the unstrained bulk crystals in HSE06, plus any spin–orbit shift from r²SCAN in VASP, lined up by the atoms' potentials in each slab's middle, and followed to the interface along any field there.", "check_against_measurements": {"summary": "The valence offsets were compared with published measurements on 103 pairs, whatever face was measured, and the conduction offsets on 40, many of them derived from measured gaps. They were 0.91 and 0.93 eV off (root mean square). Half of the valence offsets were within 0.38 eV, but 19 missed by over 1 eV, and the worst by 3.9 eV. Sorted afterwards, those with a face that is said to be made neutral by a partly filled plane, or with a warning of a field, did no better than predicting no change, and those with a gap of over 6 eV were about 1.2 eV off. The work and the dipole are unchecked. About a fifth of the library was added after this comparison: most of its magnets, ordered alloys and semimetals, every crystal of over 24 atoms, and those with Pr, Nd or a noble gas.", "properties": {"valence offset": {"bar": "missed, with a mean error in a change of 0.92 eV, against a bar of 0.35 and 1.76 for predicting no change", "least_change_taken_as_resolved": "0.95 eV"}, "conduction offset": {"bar": "missed, with a mean error in a change of 0.70 eV, against a bar of 0.35 and 1.42 for predicting no change", "least_change_taken_as_resolved": "0.95 eV"}}}, "known_limit": "Our DFT code often warns that a k-mesh, which is shifted off Γ, lacks the crystal's symmetry. For 107 bulk crystals with that warning, the HSE06 gaps were within 0.1 eV of VASP's. Its effect on the slabs is untested.", "warnings": ["Nothing tests how far the two crystals would react in time, or whether this interface could be grown. Other faces, endings or oxygen contents can give very different values."], "caution": "Some of these results are doubtful; see the notes after them.", "substrate": {"formula": "Ag3PS4", "space_group": "Pmn2_1", "lattice_lengths_A": [7.557, 6.855, 6.489], "face": "(100)", "cells_in_the_ending": 1, "outer_planes_before_relaxing": "AgS, AgPS₂ at 1.7 Å", "on_the_relaxed_bare_face": "each element's outermost atom lies at a depth of 0.0 Å for S, 0.6 Å for Ag and 1.6 Å for P", "hse06_gap_eV": 2.3, "r2scan_rvv10_gap_without_spin_orbit_coupling_eV": 1.55, "spin_orbit_coupling_included": true, "bare_ionisation_energy_eV": 6.06, "bare_electron_affinity_eV": 3.77}, "film": {"formula": "Ba2PbO4", "space_group": "I4/mmm", "lattice_lengths_A": [4.31, 4.31, 13.245], "face": "(001)", "cells_in_the_ending": 1, "outer_planes_before_relaxing": "BaO, PbO₂ at 2.2 Å", "on_the_relaxed_bare_face": "each element's outermost atom lies at a depth of 0.0 Å for O, 0.2 Å for Ba and 2.1 Å for Pb", "note": "The lattice lengths are the unstrained crystal's, and the bare levels the strained film's.", "hse06_gap_eV": 2.41, "r2scan_rvv10_gap_without_spin_orbit_coupling_eV": 1.74, "spin_orbit_coupling_included": true, "bare_ionisation_energy_eV": 4.77, "bare_electron_affinity_eV": 2.36}, "fit": "5 cells of Ba₂PbO₄(001) on 2 of Ag₃PS₄(100), with [2-10] along [01-1], in 89.0 Å² and 201 atoms; the film is strained by +0.6% and −4.8% in the plane and +1.8% along its normal", "values": {"valence_offset_eV": -0.41, "conduction_offset_eV": -0.29, "work_of_separation_J_per_m2": 0.69, "shortest_distance_across_A": 2.02, "interface_dipole_eV": -1.7, "alignment": "staggered (type II), with the lower conduction edge in Ba₂PbO₄ and the higher valence edge in Ag₃PS₄"}, "standard_errors": {}, "definitions": {"valence_offset_eV": "The film's valence edge less the substrate's.", "conduction_offset_eV": "The film's conduction edge less the substrate's.", "work_of_separation_J_per_m2": "The energy to part the interface into two relaxed slabs, with the film still strained.", "shortest_distance_across_A": "The shortest distance between an atom of the substrate and one of the film.", "interface_dipole_eV": "How far joining raises the film's levels against the substrate's, from where a common vacuum level puts them."}, "search": ["the learned potential PET-MAD, with D3's dispersion, relaxed 32 placings, and has a work of separation of 0.71 J/m² for this one", "Ag₃PS₄ ends, before relaxing and in one cell of its face, in AgS, AgPS₂ at 1.7 Å", "Ba₂PbO₄ ends, before relaxing and in one cell of its face, in BaO, PbO₂ at 2.2 Å"], "other_endings": [], "bonding": "shortest distance across 2.02 Å (O–Ag, the film's atom first); contacts within 1.17 times their covalent radii and 0.7 Å of both atoms' shortest: O–Ag 2.2 per nm² at 2.02–2.17 Å, Ba–S 5.6 per nm² at 3.15–3.65 Å", "structure": {"cell_A": [[6.489, 6.855, 0.0], [-6.489, 6.855, 0.0], [0.0, 0.0, 56.0]], "symbols": "Ag S Ag P S S S Ag Ag S Ag P S S S Ag Ag S Ag P S S S Ag Ag S Ag P S S S Ag Ag S Ag P S S S Ag Ag S Ag P S S S Ag Ag S Ag P S S S Ag Ag S Ag P S S S Ag Ag S Ag P S S S Ag Ag S Ag P S S S Ag Ag S Ag P S S S Ag Ag S Ag P S S S Ag O Ba Pb O O Ba O O Ba Pb O O Ba O O Ba Pb O O Ba O O Ba Pb O O Ba O O Ba Pb O O Ba O O Ba Pb O O Ba O O Ba Pb O O Ba O O Ba Pb O O Ba O O Ba Pb O O Ba O O Ba Pb O O Ba O O Ba Pb O O Ba O O Ba Pb O O Ba O O Ba Pb O O Ba O O Ba Pb O O Ba O O Ba Pb O O Ba O", "substrate_atoms": 96, "positions_from_the_learned_potential_A": [[-3.85, 9.34, 7.61], [2.31, 4.72, 7.0], [-0.2, 7.41, 9.3], [3.24, 5.5, 8.62], [-4.1, 7.39, 8.88], [-1.23, 12.29, 8.33], [2.69, 4.56, 10.4], [-2.94, 8.98, 10.46], [0.14, 4.88, 10.57], [-0.5, 9.26, 10.88], [3.22, 5.85, 12.54], [0.17, 1.34, 12.54], [5.79, 6.33, 12.54], [-4.28, 8.18, 12.54], [-0.47, 9.22, 14.21], [0.34, 4.81, 14.22], [-2.91, 8.9, 14.63], [2.78, 4.49, 14.64], [-0.02, 7.86, 16.32], [3.41, 5.52, 16.32], [-3.94, 7.38, 16.32], [-1.04, 12.39, 16.32], [2.78, 4.49, 17.99], [-2.91, 8.9, 18.0], [0.34, 4.81, 18.41], [-0.47, 9.22, 18.42], [3.22, 5.85, 20.09], [0.17, 1.34, 20.09], [5.79, 6.33, 20.09], [-4.28, 8.18, 20.09], [-0.47, 9.22, 21.77], [0.34, 4.81, 21.78], [-2.91, 8.9, 22.19], [2.78, 4.49, 22.2], [0.21, 7.46, 23.48], [3.42, 5.49, 23.89], [-3.78, 7.4, 23.98], [-1.03, 12.26, 23.9], [2.68, 4.52, 25.57], [-2.97, 9.0, 25.96], [0.17, 4.79, 26.25], [-0.45, 8.64, 25.72], [3.28, 6.38, 27.18], [-0.03, 1.44, 27.41], [5.91, 6.28, 27.29], [-4.54, 8.44, 28.02], [-0.98, 9.6, 28.72], [0.64, 4.15, 29.14], [2.64, 9.34, 7.61], [-4.18, 4.72, 7.0], [-0.2, 0.55, 9.3], [-3.25, 5.5, 8.62], [2.39, 7.39, 8.88], [-1.23, 5.43, 8.33], [-3.8, 4.56, 10.4], [3.55, 8.98, 10.46], [0.14, 11.74, 10.57], [-0.5, 2.41, 10.88], [-3.27, 5.85, 12.54], [0.17, 8.19, 12.54], [-0.7, 6.33, 12.54], [2.21, 8.18, 12.54], [-0.47, 2.36, 14.21], [0.34, 11.66, 14.22], [3.58, 8.9, 14.63], [-3.71, 4.49, 14.64], [-0.02, 1.0, 16.32], [-3.08, 5.52, 16.32], [2.55, 7.38, 16.32], [-1.04, 5.53, 16.32], [-3.71, 4.49, 17.99], [3.58, 8.9, 18.0], [0.34, 11.66, 18.41], [-0.47, 2.36, 18.42], [-3.27, 5.85, 20.09], [0.17, 8.19, 20.09], [-0.7, 6.33, 20.09], [2.21, 8.18, 20.09], [-0.47, 2.36, 21.77], [0.34, 11.66, 21.78], [3.58, 8.9, 22.19], [-3.71, 4.49, 22.2], [0.2, 0.72, 23.6], [-3.06, 5.47, 23.91], [2.7, 7.42, 23.99], [-1.03, 5.31, 23.97], [-3.77, 4.56, 25.64], [3.53, 9.0, 25.92], [0.22, 11.05, 25.71], [-0.36, 2.28, 25.57], [-3.16, 6.44, 27.26], [0.0, 8.19, 27.7], [-0.73, 6.23, 28.09], [2.01, 8.27, 28.13], [-1.25, 2.41, 28.69], [5.17, 5.53, 29.37], [-0.26, 7.95, 49.0], [-1.55, 5.2, 48.82], [3.63, 9.32, 46.85], [-3.5, 4.52, 46.87], [-0.9, 3.13, 46.86], [-1.55, 5.2, 44.88], [3.63, 9.32, 44.67], [-1.56, 5.2, 42.31], [3.63, 9.31, 42.1], [-1.56, 5.2, 40.12], [-0.91, 3.14, 40.12], [-3.5, 4.51, 40.12], [-0.26, 7.94, 38.15], [-1.56, 5.2, 37.93], [-0.25, 8.0, 35.64], [-1.56, 5.16, 35.37], [-0.28, 7.93, 33.48], [0.41, 5.87, 33.48], [-2.24, 7.22, 33.68], [-1.64, 5.4, 31.36], [3.39, 9.21, 31.25], [-4.15, 6.58, 49.0], [1.04, 10.69, 48.82], [-0.26, 7.94, 46.85], [-0.9, 10.0, 46.87], [1.69, 8.61, 46.86], [1.04, 10.68, 44.88], [-0.26, 7.95, 44.67], [1.04, 10.68, 42.31], [-0.26, 7.94, 42.1], [1.04, 10.68, 40.12], [1.68, 8.63, 40.12], [-0.91, 10.0, 40.12], [-4.15, 6.57, 38.15], [1.04, 10.68, 37.93], [-4.39, 6.49, 35.53], [1.04, 10.68, 35.36], [-4.21, 6.54, 33.36], [-3.48, 4.52, 33.41], [0.39, 12.58, 32.79], [1.06, 10.38, 31.28], [-0.26, 7.83, 31.38], [1.04, 3.84, 49.0], [-0.26, 1.09, 48.82], [-1.56, 12.06, 46.85], [4.29, 7.26, 46.87], [0.4, 12.73, 46.86], [-0.25, 1.09, 44.88], [-1.56, 12.06, 44.67], [-0.26, 1.09, 42.31], [-1.56, 12.06, 42.1], [-0.26, 1.09, 40.12], [0.39, 12.74, 40.12], [4.28, 7.25, 40.12], [1.04, 3.83, 38.15], [-0.26, 1.09, 37.93], [0.84, 3.7, 35.58], [-0.26, 1.1, 35.39], [1.05, 3.85, 33.39], [1.63, 1.77, 33.35], [-0.88, 3.22, 32.88], [-0.14, 1.14, 31.35], [4.48, 5.03, 31.21], [3.63, 9.32, 49.0], [2.34, 6.57, 48.82], [1.04, 3.83, 46.85], [0.4, 5.89, 46.87], [2.99, 4.5, 46.86], [2.34, 6.57, 44.88], [1.04, 3.84, 44.67], [2.34, 6.57, 42.31], [1.04, 3.83, 42.1], [2.34, 6.57, 40.12], [2.98, 4.51, 40.12], [0.39, 5.88, 40.12], [3.63, 9.31, 38.15], [2.34, 6.57, 37.93], [3.81, 9.34, 35.53], [2.37, 6.63, 35.37], [3.68, 9.32, 33.35], [4.4, 7.26, 33.31], [1.71, 8.61, 33.56], [2.29, 6.66, 31.35], [1.38, 3.97, 31.18], [-1.56, 12.06, 49.0], [-2.85, 9.32, 48.82], [-4.15, 6.57, 46.85], [-4.79, 8.63, 46.87], [-2.2, 7.24, 46.86], [-2.85, 9.31, 44.88], [-4.15, 6.58, 44.67], [-2.86, 9.31, 42.31], [-4.15, 6.57, 42.1], [-2.85, 9.31, 40.12], [-2.21, 7.26, 40.12], [-4.8, 8.63, 40.12], [-1.56, 12.06, 38.15], [-2.85, 9.31, 37.93], [-1.33, 12.14, 35.56], [-2.88, 9.28, 35.37], [-1.54, 12.05, 33.39], [-0.96, 9.99, 33.33], [2.99, 4.53, 33.78], [-2.86, 9.26, 31.33], [-3.92, 6.72, 31.26]], "relaxed_positions_A": [[-3.85, 9.34, 7.61], [2.31, 4.72, 7.0], [-0.2, 7.41, 9.3], [3.24, 5.5, 8.62], [-4.1, 7.39, 8.88], [-1.23, 12.29, 8.33], [2.69, 4.56, 10.4], [-2.94, 8.98, 10.46], [0.14, 4.88, 10.57], [-0.5, 9.26, 10.88], [3.22, 5.85, 12.54], [0.17, 1.34, 12.54], [5.79, 6.33, 12.54], [-4.28, 8.18, 12.54], [-0.47, 9.22, 14.21], [0.34, 4.81, 14.22], [-2.91, 8.9, 14.63], [2.78, 4.49, 14.64], [-0.02, 7.86, 16.32], [3.41, 5.52, 16.32], [-3.94, 7.38, 16.32], [-1.04, 12.39, 16.32], [2.78, 4.49, 17.99], [-2.91, 8.9, 18.0], [0.34, 4.81, 18.41], [-0.47, 9.22, 18.42], [3.22, 5.85, 20.09], [0.17, 1.34, 20.09], [5.79, 6.33, 20.09], [-4.28, 8.18, 20.09], [-0.47, 9.22, 21.77], [0.34, 4.81, 21.78], [-2.91, 8.9, 22.19], [2.78, 4.49, 22.2], [0.21, 7.45, 23.48], [3.42, 5.48, 23.89], [-3.78, 7.4, 23.98], [-1.03, 12.27, 23.89], [2.68, 4.52, 25.57], [-2.96, 9.02, 25.95], [0.16, 4.78, 26.27], [-0.44, 8.64, 25.71], [3.29, 6.39, 27.18], [-0.04, 1.45, 27.41], [5.9, 6.27, 27.3], [-4.55, 8.46, 28.02], [-0.99, 9.63, 28.71], [0.68, 4.15, 29.13], [2.64, 9.34, 7.61], [-4.18, 4.72, 7.0], [-0.2, 0.55, 9.3], [-3.25, 5.5, 8.62], [2.39, 7.39, 8.88], [-1.23, 5.43, 8.33], [-3.8, 4.56, 10.4], [3.55, 8.98, 10.46], [0.14, 11.74, 10.57], [-0.5, 2.41, 10.88], [-3.27, 5.85, 12.54], [0.17, 8.19, 12.54], [-0.7, 6.33, 12.54], [2.21, 8.18, 12.54], [-0.47, 2.36, 14.21], [0.34, 11.66, 14.22], [3.58, 8.9, 14.63], [-3.71, 4.49, 14.64], [-0.02, 1.0, 16.32], [-3.08, 5.52, 16.32], [2.55, 7.38, 16.32], [-1.04, 5.53, 16.32], [-3.71, 4.49, 17.99], [3.58, 8.9, 18.0], [0.34, 11.66, 18.41], [-0.47, 2.36, 18.42], [-3.27, 5.85, 20.09], [0.17, 8.19, 20.09], [-0.7, 6.33, 20.09], [2.21, 8.18, 20.09], [-0.47, 2.36, 21.77], [0.34, 11.66, 21.78], [3.58, 8.9, 22.19], [-3.71, 4.49, 22.2], [0.21, 0.73, 23.62], [-3.06, 5.47, 23.91], [2.7, 7.42, 23.98], [-1.03, 5.31, 23.97], [-3.77, 4.56, 25.65], [3.53, 9.01, 25.91], [0.21, 11.06, 25.74], [-0.35, 2.29, 25.56], [-3.16, 6.47, 27.27], [-0.02, 8.19, 27.69], [-0.74, 6.23, 28.09], [2.0, 8.28, 28.13], [-1.26, 2.41, 28.69], [5.14, 5.57, 29.39], [-0.26, 7.94, 49.0], [-1.55, 5.2, 48.82], [3.64, 9.31, 46.85], [-3.49, 4.51, 46.87], [-0.9, 3.12, 46.86], [-1.55, 5.19, 44.88], [3.64, 9.32, 44.67], [-1.56, 5.19, 42.31], [3.64, 9.31, 42.1], [-1.56, 5.19, 40.12], [-0.91, 3.14, 40.12], [-3.5, 4.51, 40.12], [-0.26, 7.94, 38.15], [-1.56, 5.19, 37.93], [-0.24, 7.99, 35.63], [-1.56, 5.14, 35.36], [-0.28, 7.93, 33.48], [0.41, 5.87, 33.45], [-2.23, 7.21, 33.65], [-1.62, 5.39, 31.39], [3.42, 9.23, 31.26], [-4.15, 6.57, 49.0], [1.04, 10.68, 48.82], [-0.26, 7.94, 46.85], [-0.9, 9.99, 46.87], [1.7, 8.61, 46.86], [1.05, 10.68, 44.88], [-0.26, 7.94, 44.67], [1.04, 10.68, 42.31], [-0.26, 7.94, 42.1], [1.04, 10.68, 40.12], [1.69, 8.62, 40.12], [-0.91, 9.99, 40.12], [-4.15, 6.56, 38.15], [1.04, 10.68, 37.93], [-4.39, 6.49, 35.53], [1.04, 10.68, 35.35], [-4.21, 6.53, 33.36], [-3.5, 4.51, 33.4], [0.39, 12.61, 32.79], [1.08, 10.39, 31.29], [-0.26, 7.84, 31.38], [1.04, 3.83, 49.0], [-0.26, 1.08, 48.82], [-1.55, 12.05, 46.85], [4.29, 7.25, 46.87], [0.4, 12.72, 46.86], [-0.25, 1.08, 44.88], [-1.55, 12.06, 44.67], [-0.26, 1.08, 42.31], [-1.56, 12.05, 42.1], [-0.26, 1.08, 40.12], [0.39, 12.73, 40.12], [4.29, 7.25, 40.12], [1.04, 3.82, 38.15], [-0.26, 1.08, 37.93], [0.86, 3.71, 35.59], [-0.26, 1.1, 35.38], [1.06, 3.85, 33.4], [1.65, 1.78, 33.36], [-0.89, 3.23, 32.98], [-0.14, 1.18, 31.37], [4.46, 5.01, 31.21], [3.64, 9.31, 49.0], [2.34, 6.57, 48.82], [1.04, 3.82, 46.85], [0.4, 5.88, 46.87], [2.99, 4.49, 46.86], [2.34, 6.56, 44.88], [1.04, 3.83, 44.67], [2.34, 6.56, 42.31], [1.04, 3.82, 42.1], [2.34, 6.56, 40.12], [2.98, 4.51, 40.12], [0.39, 5.88, 40.12], [3.64, 9.31, 38.15], [2.34, 6.56, 37.93], [3.79, 9.33, 35.53], [2.37, 6.63, 35.36], [3.67, 9.32, 33.35], [4.38, 7.26, 33.31], [1.7, 8.6, 33.54], [2.29, 6.64, 31.38], [1.34, 3.93, 31.19], [-1.56, 12.05, 49.0], [-2.85, 9.31, 48.82], [-4.15, 6.57, 46.85], [-4.79, 8.62, 46.87], [-2.2, 7.24, 46.86], [-2.85, 9.3, 44.88], [-4.15, 6.57, 44.67], [-2.85, 9.31, 42.31], [-4.15, 6.57, 42.1], [-2.85, 9.31, 40.12], [-2.21, 7.25, 40.12], [-4.8, 8.62, 40.12], [-1.56, 12.05, 38.15], [-2.85, 9.31, 37.93], [-1.33, 12.15, 35.56], [-2.88, 9.27, 35.36], [-1.54, 12.05, 33.38], [-0.94, 9.99, 33.35], [3.0, 4.54, 33.77], [-2.85, 9.24, 31.34], [-3.9, 6.71, 31.26]], "largest_force_eV_per_A": 0.042}, "notes_on_the_results": {"warnings": ["The joined cell has rearranged, moving an atom of Ag in Ag₃PS₄ by 1.8 Å, and another search could end elsewhere.", "In the joined cell, through much of the slab of Ag₃PS₄, some distances between neighbours have changed by about 0.4 Å beyond any strain, so it may no longer have the structure that is named."]}, "run_times": ["structure search with the learned potential PET-MAD and D3 (201 atoms): 325 s on 16 vCPUs (Intel Xeon).", "r²SCAN+rVV10 potentials and edges of a bulk crystal in our DFT code, 2 runs (7 to 16 atoms): 9 to 18 s each on 16 vCPUs (Intel Xeon).", "HSE06 band edges of a bulk crystal in our DFT code, 2 runs (7 to 16 atoms): 8 to 12 s each on 16 vCPUs (AMD EPYC, Intel Xeon).", "r²SCAN+rVV10 relaxation of a slab in our DFT code, 3 runs (96 to 201 atoms): 112 to 796 s each on 16 vCPUs (Intel Xeon).", "r²SCAN+rVV10 single point of a slab in our DFT code, 3 runs (96 to 201 atoms): 58 to 313 s each on 16 vCPUs (Intel Xeon)."]}